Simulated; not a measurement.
{"series": "Adsorption of the compounds MCl4 on β-Si₃N₄(0001) with 6.0 NH₂ and 6.0 NH per nm², beyond DFT", "what_changes": "the central atom M", "about": "These values are gathered from the members' own records, and the series may have further members that aren't given here. A pair of members is compared in the methods that have both. The methods disagree on it if two put it in opposite orders, each by more than any stated margin, and it's otherwise too close to tell if one is within that margin. Signs are counted likewise. A percentage is null where the mean size is within the margin. Agreement between methods doesn't show that they're right.", "quantities": [{"quantity": "adsorption energy, in eV", "methods_and_checks": ["Plane-wave PAW DFT, with one adsorbate in a periodic slab's cell. A learned potential proposed the poses, r²SCAN+rVV10 relaxed the best, and the other functionals took its lowest structure, which they relaxed again on metals and left as it was elsewhere, so another form may be lower in them. Each value is for the lowest structure found in which the adsorbate stays whole, counted from the clean slab and the free adsorbate, and is negative for binding. A member that reacted in every start, or in effect in its lowest structure, is missing. Reactions weren't searched for and no barrier was calculated, so a member with no remark on a lower product may be only metastable too. Members can also differ in their cell, as each one's coverage shows, and unlike surfaces in their slab's thickness and in how fully they're ended. The methods beyond DFT are single points on r²SCAN+rVV10's structures. The RPA takes the whole slab and PBEsol's orbitals, and rSE adds renormalised single excitations. A CCSD(T)-corrected value is RPA+rSE's on the slab, or failing that r²SCAN+rVV10's, plus CCSD(T)'s difference from it on a capped cluster."], "members": [{"member": "SiCl4", "note": "0.7 per nm²; Si bonded to the surface's N at 1.72 Å, hydrogen-bonded, with 1 N–H bond of the slab opened; in r²SCAN+rVV10 its class is unchecked against measurements; in CCSD(T) its class is unchecked against measurements", "CCSD(T)-corrected": -0.48, "RPA+rSE": -0.53, "RPA": -0.31, "r²SCAN+rVV10": -0.6, "rev-vdW-DF2": -0.52, "RPBE-D3": -0.49, "HSE06-D3": -0.82, "ωB97M-V": -0.63}, {"member": "ZrCl4", "note": "0.7 per nm²; Zr bonded to the surface's N at 2.00 Å, hydrogen-bonded, with 1 N–H bond of the slab opened; in r²SCAN+rVV10 its class is unchecked against measurements; in RPA+rSE its class is unchecked against measurements", "RPA+rSE": -1.44, "RPA": -1.3, "r²SCAN+rVV10": -1.54, "rev-vdW-DF2": -1.35, "RPBE-D3": -1.41, "HSE06-D3": -1.81, "ωB97M-V": -1.58}, {"member": "HfCl4", "note": "0.7 per nm²; Hf bonded to the surface's N at 1.99 Å, hydrogen-bonded, with 1 N–H bond of the slab opened; in r²SCAN+rVV10 its class is unchecked against measurements; in RPA+rSE its class is unchecked against measurements", "RPA+rSE": -1.5, "RPA": -1.33, "r²SCAN+rVV10": -1.58, "rev-vdW-DF2": -1.38, "RPBE-D3": -1.43, "HSE06-D3": -1.84, "ωB97M-V": -1.6}], "agreement": {"margin": 0.05, "all methods": {"on_each_member's_sign": {"agree": 3, "disagree": 0}, "on_each_pair's_order": {"agree": 2, "disagree": 0, "too_close_to_tell": 1}}, "RPA against RPA+rSE": {"on_each_member's_sign": {"agree": 3, "disagree": 0}, "on_each_pair's_order": {"agree": 2, "disagree": 0, "too_close_to_tell": 1}, "mean_difference": 0.177, "mean_absolute_difference_as_percent_of_the_mean_size": 15.3, "mean_absolute_difference_in_changes_between_members_as_percent_of_their_mean_size": 8.2}, "r²SCAN+rVV10 against RPA+rSE": {"on_each_member's_sign": {"agree": 3, "disagree": 0}, "on_each_pair's_order": {"agree": 2, "disagree": 0, "too_close_to_tell": 1}, "mean_difference": -0.0833, "mean_absolute_difference_as_percent_of_the_mean_size": 7.2, "mean_absolute_difference_in_changes_between_members_as_percent_of_their_mean_size": 3.1}, "rev-vdW-DF2 against RPA+rSE": {"on_each_member's_sign": {"agree": 3, "disagree": 0}, "on_each_pair's_order": {"agree": 2, "disagree": 0, "too_close_to_tell": 1}, "mean_difference": 0.0733, "mean_absolute_difference_as_percent_of_the_mean_size": 6.3, "mean_absolute_difference_in_changes_between_members_as_percent_of_their_mean_size": 11.3}, "RPBE-D3 against RPA+rSE": {"on_each_member's_sign": {"agree": 3, "disagree": 0}, "on_each_pair's_order": {"agree": 2, "disagree": 0, "too_close_to_tell": 1}, "mean_difference": 0.0467, "mean_absolute_difference_as_percent_of_the_mean_size": 4.0, "mean_absolute_difference_in_changes_between_members_as_percent_of_their_mean_size": 4.1}, "HSE06-D3 against RPA+rSE": {"on_each_member's_sign": {"agree": 3, "disagree": 0}, "on_each_pair's_order": {"agree": 2, "disagree": 0, "too_close_to_tell": 1}, "mean_difference": -0.333, "mean_absolute_difference_as_percent_of_the_mean_size": 28.8, "mean_absolute_difference_in_changes_between_members_as_percent_of_their_mean_size": 8.2}, "ωB97M-V against RPA+rSE": {"on_each_member's_sign": {"agree": 3, "disagree": 0}, "on_each_pair's_order": {"agree": 2, "disagree": 0, "too_close_to_tell": 1}, "mean_difference": -0.113, "mean_absolute_difference_as_percent_of_the_mean_size": 9.8, "mean_absolute_difference_in_changes_between_members_as_percent_of_their_mean_size": 4.1}}}]}